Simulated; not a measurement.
{"series": "Thermal ALD from CoH(PF3)4 and Si2Cl6 and then H2", "what_changes": "the film or its face", "about": "These values are gathered from the members' own records, and the series may have further members that aren't given here. A pair of members is compared in the methods that have both. The methods disagree on it if two put it in opposite orders, each by more than any stated margin, and it's otherwise too close to tell if one is within that margin. Signs are counted likewise. A percentage is null where the mean size is within the margin. Agreement between methods doesn't show that they're right.", "quantities": [{"quantity": "the lowest temperature at which the precursor by itself goes on depositing its metal, or a carbide, nitride, oxide or phosphide of it, in K", "methods_and_checks": ["Our own mean-field simulations of thermal ALD on one face of the film, every 25 °C from 50 to 650 °C, with rate constants from plane-wave DFT: rev-vdW-DF2's structures and vibrations, and each functional's single points. Doses are 10 Pa of the precursor for 2 s and 100 Pa of each co-reactant for 10 s. optB88-vdW is close kin to rev-vdW-DF2, and RPBE has no dispersion, which can give a molecule a false barrier to landing. The model has only the film's own surface and buries free carbon only where a quantity says so, so it can miss the decomposition that ends a real window. It assumes that by-products never return, so that an uphill cycle can run, that a dose of Si or B limits itself, and that just one layer of a compound film can react in a cycle, and mixes freely. It also assumes that H and a co-reactant's own species don't crowd the precursor's, though in DFT's layers they do. Many windows rest on that, so a note gives rev-vdW-DF2's value with shared crowding where it differs. Each cycle has its own list of steps, whose choice can change a carbon-bearing precursor's growth hundreds of times, and decide whether there is any. A full layer can jam, since a step's products need their whole size in it, which can give a false lack of growth. Growth can be very sensitive to those sizes: making one residue 7% smaller cut one cycle's a hundredfold, and giving fragments that differ only in H their own sizes, in place of one, moved some onsets by over 200 K, in several functionals alike. Growth counts as the film's where it's near its composition, the precursor doesn't go on depositing with its residues, and no one foreign solid stays favoured, with over one atom a nm² of its foreign elements on the face, through all the doses (in unlimited growth, the precursor's) of the last cycle, or of most of the last ones where they swing. One usually is after some dose, so a real film may be impure. Growth doesn't count as self-limited where a longer dose of the precursor, or of a co-reactant with Al or Zn, was found to raise the deposit steeply, to several layers. All four functionals put every checked deposition from a halide, a carbonyl or RuO4 too far uphill, by about half of its enthalpy's mean size, so a lack of growth, or etching, may be false even where they agree. This model missed our pass mark against published processes (70% of each outcome right, and temperatures within 50 K, better than guessing their median and 75% in order). So did an earlier version, whose cases guided its changes. It ran at its own doses, on flat faces, and is fitted to no case, but wasn't built blind to any. Growth counted, self-limited or not, at any temperature that the paper tried, unless one foreign solid stayed favoured. The figures are rev-vdW-DF2's. Its new cases are too few for a pass. Of 6 processes that grew the metal, it grew it in 3, but all of those are just old cases with one more dose. In 6 that grew an oxide or a nitride, it grew no metal, but nothing else either. For 7 precursors, its temperatures of decomposition were a mean 219 K from the published ones (42% of the absolute temperature; +162 K with its sign), or 120 K (23%; +40 K) if their carbon can become graphite, against 85 K for guessing their median. Many of the published ones are only upper bounds, and one is disputed. On the old cases, which are no test of the changes, it grew the metal in 19 of the 24 that did (RPBE in 4, and rev-vdW-DF2 in 2 if every adsorbate crowds every other), and wrongly in 3 of the 11 that didn't. It was off by 78 K (16%; +58 K) in 18 lowest reported temperatures of growth, against 47 K for guessing, and by 267 K (50%; +255 K) in 8 of decomposition, or 126 K (24%; +37 K) with graphite, against 86 K. Temperatures outside 50 to 650 °C count as those ends, and without graphite 9 of the 15 precursors didn't decompose below 650 °C. Most of the processes that grew the metal burn the ligands of Ru, Rh or Ir, and none confirms the model's growth from a chloride, or of a silicide or an aluminide. The model also missed our pass mark on published processes for Co, Cu, Ni, Pt, W and four nitrides, with no silicide or aluminide among them. They were listed beforehand, but the model was then changed after runs on closely related cycles, and a few weren't calculated. In rev-vdW-DF2 it grew the metal in 13 of 15 that did (7 if every adsorbate crowds every other, and 4 in RPBE), though two of those were only a Cu precursor's own decomposition. The count stayed at 13 until more of nitrogen's steps were added, which made it 14, but that came after these results had been seen, so the gain is no test. It grew the metal in just 2 of 12 more that had been set aside as poorer tests. It grew a conducting nitride in 2 of 10 that did, and only from 450 °C. Of 28 that gave an oxide, another nitride or nothing, it wrongly grew the conductor in 11 (4 with that crowding), and nothing in 14. With O₂ or O₃ as the only co-reactant, all 12 processes of Co, Cu, Ni and W really gave oxides, but it gave the metal in 7. It was off by a mean 122 K (23% of the absolute temperature; +89 K with its sign) in 11 lowest reported temperatures of growth, most of all on the nitrides, against 79 K for guessing their median. In 11 temperatures of decomposition, many only bounds and none on Cu or Ni, it was off by 264 K (51%; +264 K), or 135 K (26%; +84 K) with graphite, against 66 K. Those figures count as 650 °C the 2 that didn't grow below that, and the 7 that didn't decompose (1 with graphite)."], "members": [{"member": "CoSi(100)", "note": "None up to 923 K in RPBE. With shared crowding, 873 K. Any metal from the precursor by itself grows at this compound face's rates, though it would soon cover the face, so such growth may be false.", "rev-vdW-DF2": 823.0, "r²SCAN+rVV10": 798.0, "optB88-vdW": 748.0}, {"member": "CoSi₂(110)", "note": "None up to 923 K in rev-vdW-DF2, r²SCAN+rVV10 and RPBE. Any metal from the precursor by itself grows at this compound face's rates, though it would soon cover the face, so such growth may be false. ", "optB88-vdW": 923.0}, {"member": "CoSi₂(111)", "note": "None up to 923 K in r²SCAN+rVV10 and RPBE. With shared crowding, none. Any metal from the precursor by itself grows at this compound face's rates, though it would soon cover the face, so such growth may be false.", "rev-vdW-DF2": 873.0, "optB88-vdW": 598.0}], "agreement": {"margin": 25.0, "all methods": {"on_each_member's_sign": {"agree": 2, "disagree": 0}, "on_each_pair's_order": {"agree": 0, "disagree": 1}}, "rev-vdW-DF2 against optB88-vdW": {"on_each_member's_sign": {"agree": 2, "disagree": 0}, "on_each_pair's_order": {"agree": 0, "disagree": 1}, "mean_difference": 175.0, "mean_absolute_difference_as_percent_of_the_mean_size": 26.0, "mean_absolute_difference_in_changes_between_members_as_percent_of_their_mean_size": 133.3}}}, {"quantity": "the width of the film's window of self-limited growth up to 400 °C, in K (25 for each temperature in it)", "methods_and_checks": ["Our own mean-field simulations of thermal ALD on one face of the film, every 25 °C from 50 to 650 °C, with rate constants from plane-wave DFT: rev-vdW-DF2's structures and vibrations, and each functional's single points. Doses are 10 Pa of the precursor for 2 s and 100 Pa of each co-reactant for 10 s. optB88-vdW is close kin to rev-vdW-DF2, and RPBE has no dispersion, which can give a molecule a false barrier to landing. The model has only the film's own surface and buries free carbon only where a quantity says so, so it can miss the decomposition that ends a real window. It assumes that by-products never return, so that an uphill cycle can run, that a dose of Si or B limits itself, and that just one layer of a compound film can react in a cycle, and mixes freely. It also assumes that H and a co-reactant's own species don't crowd the precursor's, though in DFT's layers they do. Many windows rest on that, so a note gives rev-vdW-DF2's value with shared crowding where it differs. Each cycle has its own list of steps, whose choice can change a carbon-bearing precursor's growth hundreds of times, and decide whether there is any. A full layer can jam, since a step's products need their whole size in it, which can give a false lack of growth. Growth can be very sensitive to those sizes: making one residue 7% smaller cut one cycle's a hundredfold, and giving fragments that differ only in H their own sizes, in place of one, moved some onsets by over 200 K, in several functionals alike. Growth counts as the film's where it's near its composition, the precursor doesn't go on depositing with its residues, and no one foreign solid stays favoured, with over one atom a nm² of its foreign elements on the face, through all the doses (in unlimited growth, the precursor's) of the last cycle, or of most of the last ones where they swing. One usually is after some dose, so a real film may be impure. Growth doesn't count as self-limited where a longer dose of the precursor, or of a co-reactant with Al or Zn, was found to raise the deposit steeply, to several layers. All four functionals put every checked deposition from a halide, a carbonyl or RuO4 too far uphill, by about half of its enthalpy's mean size, so a lack of growth, or etching, may be false even where they agree. This model missed our pass mark against published processes (70% of each outcome right, and temperatures within 50 K, better than guessing their median and 75% in order). So did an earlier version, whose cases guided its changes. It ran at its own doses, on flat faces, and is fitted to no case, but wasn't built blind to any. Growth counted, self-limited or not, at any temperature that the paper tried, unless one foreign solid stayed favoured. The figures are rev-vdW-DF2's. Its new cases are too few for a pass. Of 6 processes that grew the metal, it grew it in 3, but all of those are just old cases with one more dose. In 6 that grew an oxide or a nitride, it grew no metal, but nothing else either. For 7 precursors, its temperatures of decomposition were a mean 219 K from the published ones (42% of the absolute temperature; +162 K with its sign), or 120 K (23%; +40 K) if their carbon can become graphite, against 85 K for guessing their median. Many of the published ones are only upper bounds, and one is disputed. On the old cases, which are no test of the changes, it grew the metal in 19 of the 24 that did (RPBE in 4, and rev-vdW-DF2 in 2 if every adsorbate crowds every other), and wrongly in 3 of the 11 that didn't. It was off by 78 K (16%; +58 K) in 18 lowest reported temperatures of growth, against 47 K for guessing, and by 267 K (50%; +255 K) in 8 of decomposition, or 126 K (24%; +37 K) with graphite, against 86 K. Temperatures outside 50 to 650 °C count as those ends, and without graphite 9 of the 15 precursors didn't decompose below 650 °C. Most of the processes that grew the metal burn the ligands of Ru, Rh or Ir, and none confirms the model's growth from a chloride, or of a silicide or an aluminide. The model also missed our pass mark on published processes for Co, Cu, Ni, Pt, W and four nitrides, with no silicide or aluminide among them. They were listed beforehand, but the model was then changed after runs on closely related cycles, and a few weren't calculated. In rev-vdW-DF2 it grew the metal in 13 of 15 that did (7 if every adsorbate crowds every other, and 4 in RPBE), though two of those were only a Cu precursor's own decomposition. The count stayed at 13 until more of nitrogen's steps were added, which made it 14, but that came after these results had been seen, so the gain is no test. It grew the metal in just 2 of 12 more that had been set aside as poorer tests. It grew a conducting nitride in 2 of 10 that did, and only from 450 °C. Of 28 that gave an oxide, another nitride or nothing, it wrongly grew the conductor in 11 (4 with that crowding), and nothing in 14. With O₂ or O₃ as the only co-reactant, all 12 processes of Co, Cu, Ni and W really gave oxides, but it gave the metal in 7. It was off by a mean 122 K (23% of the absolute temperature; +89 K with its sign) in 11 lowest reported temperatures of growth, most of all on the nitrides, against 79 K for guessing their median. In 11 temperatures of decomposition, many only bounds and none on Cu or Ni, it was off by 264 K (51%; +264 K), or 135 K (26%; +84 K) with graphite, against 66 K. Those figures count as 650 °C the 2 that didn't grow below that, and the 7 that didn't decompose (1 with graphite)."], "members": [{"member": "CoSi(100)", "note": "Any metal from the precursor by itself grows at this compound face's rates, though it would soon cover the face, so such growth may be false. In rev-vdW-DF2 at 350 °C a dose converts or removes nearly all of the main solid in the one layer within reach, so with a deeper reach it might go on.", "rev-vdW-DF2": 0.0, "r²SCAN+rVV10": 0.0, "optB88-vdW": 0.0, "RPBE": 0.0}, {"member": "CoSi₂(110)", "note": "Any metal from the precursor by itself grows at this compound face's rates, though it would soon cover the face, so such growth may be false. ", "rev-vdW-DF2": 0.0, "r²SCAN+rVV10": 0.0, "optB88-vdW": 0.0, "RPBE": 0.0}, {"member": "CoSi₂(111)", "note": "Any metal from the precursor by itself grows at this compound face's rates, though it would soon cover the face, so such growth may be false. Growth counts as self-limited at 425 to 600 °C in optB88-vdW, though it's unlimited at a lower temperature. Only thresholds tell the two apart, so it may still rise in step with the dose.", "rev-vdW-DF2": 0.0, "r²SCAN+rVV10": 0.0, "optB88-vdW": 0.0, "RPBE": 0.0}], "agreement": {"margin": 25.0, "all methods but RPBE": {"on_each_member's_sign": {"agree": 0, "disagree": 0, "too_close_to_tell": 3}, "on_each_pair's_order": {"agree": 0, "disagree": 0, "too_close_to_tell": 3}}, "all methods": {"on_each_member's_sign": {"agree": 0, "disagree": 0, "too_close_to_tell": 3}, "on_each_pair's_order": {"agree": 0, "disagree": 0, "too_close_to_tell": 3}}, "r²SCAN+rVV10 against rev-vdW-DF2": {"on_each_member's_sign": {"agree": 0, "disagree": 0, "too_close_to_tell": 3}, "on_each_pair's_order": {"agree": 0, "disagree": 0, "too_close_to_tell": 3}, "mean_difference": 0.0, "mean_absolute_difference_as_percent_of_the_mean_size": null, "mean_absolute_difference_in_changes_between_members_as_percent_of_their_mean_size": null}, "optB88-vdW against rev-vdW-DF2": {"on_each_member's_sign": {"agree": 0, "disagree": 0, "too_close_to_tell": 3}, "on_each_pair's_order": {"agree": 0, "disagree": 0, "too_close_to_tell": 3}, "mean_difference": 0.0, "mean_absolute_difference_as_percent_of_the_mean_size": null, "mean_absolute_difference_in_changes_between_members_as_percent_of_their_mean_size": null}, "RPBE against rev-vdW-DF2": {"on_each_member's_sign": {"agree": 0, "disagree": 0, "too_close_to_tell": 3}, "on_each_pair's_order": {"agree": 0, "disagree": 0, "too_close_to_tell": 3}, "mean_difference": 0.0, "mean_absolute_difference_as_percent_of_the_mean_size": null, "mean_absolute_difference_in_changes_between_members_as_percent_of_their_mean_size": null}}}]}